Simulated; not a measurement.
{"reaction": "Al(CH3)2Cl + Al(C2H5)3 → Al(C2H5)(CH3)Cl + Al(C2H5)2(CH3)", "what": "Exchange of ligands in the gas: CH3 on Al changes places with C2H5 on the Al of Al(C2H5)3.", "about": "One reaction of two uncharged molecules in the gas. The first is a precursor for atomic layer or chemical vapour deposition, a fragment of one or the product of its earlier exchanges, and the other a co-reactant, etchant, by-product or radical that it may meet. Such reactions run where doses overlap, and are only analogues of those on a surface. The reaction was listed by rule, so the same pair may react faster in another way, and its molecules may never have been made. Each is taken as a monomer, though some, such as BH3 and many of Al's, dimerise. Formulas show which atoms are joined, and no multiple bonds.", "method": {"program": "PySCF 2.15.1, in Gaussian basis sets with density fitting. Elements beyond Kr have scalar-relativistic core potentials, and lighter ones no relativity.", "search": "The learned potential OrbMol-v2 searched each molecule's shapes, conformers and spins. It sought the path from random guesses with the bonds half made, and by drawing the free molecules together, and followed each saddle down on both sides. Isomers of one complex are taken to interconvert freely.", "structures": "The lowest few forms of each molecule and the lowest path's saddles were relaxed in ωB97X-D3(BJ), in def2-TZVP with def2-SVP on C and H. So were that path's intermediates, and the reactants' complex and the deepest one where the potential binds them by over 34 kJ/mol, in one whole spin. That functional also gave the harmonic vibrations (by finite differences), the dipoles, the Mayer bond orders and the Hirshfeld charges, whose free atoms are spherical, spin-restricted Hartree–Fock ones.", "energies": "Single points on those structures in def2-TZVPD, with no counterpoise correction. ωB97M-V is the main method, and each molecule has the spin that is lowest in it. Open shells are unrestricted, and so is a singlet saddle, pair's complex or molecule with a partly filled d shell, where ωB97X-D3(BJ) finds that lower. Those states were tested for stability only in that functional, from which the others start. The d⁰ molecules of Cr, Ru and Os were tested too, unless a doubt says otherwise, but are taken as open shells only where all four functionals prefer that by 8 kJ/mol or more, since exact exchange favours it. Other singlet molecules are restricted and untested. r²SCAN has no exact exchange, and usually puts barriers too low. Spin–orbit coupling is left out, but for the levels of free O, OH and halogen atoms, which are from separate first-order PBE0 runs in our DFT code.", "CCSD(T)": "On restricted Hartree–Fock orbitals with a frozen core, in def2-TZVPP, plus MP2's change on going to def2-QZVPP. It isn't extrapolated to a complete basis. Transition metals' outer s and p shells, and the d shells of Ga to Br and In to I, are correlated in these valence bases with no counterpoise correction, which overbinds their saddles and complexes (by up to 26 kJ/mol, or 39%, in a few tests in MP2).", "thermal_terms": "Ideal gases at 1 bar, of rigid rotors with unscaled harmonic vibrations, each in one conformer. The entropy of modes under about 100 cm⁻¹ is damped by Grimme's formula. All the methods share these terms.", "rates": "Transition-state theory from the free reactants over each saddle, with Eckart's tunnelling. That is in series with their meeting, as hard spheres 5 Å across, and with the products' parting, by detailed balance with such a meeting (or for a single product, with its falling apart at kT/h). They're forward rates, in the limit of high pressure, with any complex in a steady state. An error of 10 kJ/mol changes one eightfold at 300 °C. The shared entropies' error can be tenfold too, and isn't in the spread."}, "known_errors": ["Against measurements on small molecules, ωB97M-V missed three of our five marks. Its reaction enthalpies are off by 7 kJ/mol on average (8%) in 27 cases with no transition metal, which passed, and by 20 (24%) in 14 with one, which missed. Its 16 rates of abstraction are off threefold on average, which passed. Its 12 other rates are off twentyfold, and their changes between like cases by 106%, which missed. The worst are its only two of transition metals: Ti(NMe2)4 with NH3 is ten million times too slow, for no known reason, and Fe(CO)4 with H2, which changes spin, 20,000 times too fast. Its 20 activation energies are off by 7 kJ/mol (42%), which missed. In that order CCSD(T), which lacks that Ti case, is off by 6%, 16%, elevenfold, eightfold and 21%. Four more cases have no calculated rate. Nearly all the rates are of silanes and germanes, and none is of Mo, W, Ru, Rh or Ir, nor of an exchange between centres, a silylation, an addition to an oxo or a transfer of O.", "In 47 random cases with a rate, most of them small, a separate search from other random starts gave one over ten times higher in 1 (2%), by 300,000 times, and over ten times lower in 2.", "DFT refines only the potential's lowest saddle for a stage, unless that fails. "], "molecules": {"Al(CH3)2Cl": {"spin": "singlet", "reacting_bonds": ["Al–C 1.94 Å, order 1.10"], "charges_e": ["Al +0.58"], "dipole_D": 2.18, "symmetry_number": 2}, "Al(C2H5)3": {"spin": "singlet", "reacting_bonds": ["Al–C 1.96 Å, order 1.03"], "charges_e": ["Al +0.57"], "dipole_D": 0.0, "symmetry_number": 3}, "Al(C2H5)(CH3)Cl": {"spin": "singlet", "reacting_bonds": ["Al–C 1.94 Å, order 1.05"], "charges_e": ["Al +0.57"], "dipole_D": 2.17, "symmetry_number": 1}, "Al(C2H5)2(CH3)": {"spin": "singlet", "reacting_bonds": ["Al–C 1.96 Å, order 1.08"], "charges_e": ["Al +0.58"], "dipole_D": 0.1, "symmetry_number": 1}}, "reaction_enthalpy_at_298_K_kJ_mol": {"ωB97M-V": -1.0, "PW6B95-D3(BJ)": -1.2, "PBE0-D3(BJ)": -0.9, "r²SCAN-D4": -0.9, "CCSD(T)": -0.7, "range": "0.5 kJ/mol, of values near zero", "signs": "too near zero to tell"}, "of_which_zero_point_kJ_mol": 0.5, "reaction_entropy_at_298_K_J_mol_K": 11.7, "ωB97M-V_reaction_free_energy_at_1_bar_kJ_mol": {"100 °C": -5.4, "200 °C": -6.7, "300 °C": -8.1, "400 °C": -9.4}, "paths": [{"whole_spin": "singlet", "tries": 100, "path": "The lowest found. A lower one may exist.", "stages": [{"no_barrier": "On the potential the free reactants can fall together into an intermediate with both the old and the new bonds with no barrier. ωB97X-D3(BJ) single points at 21 places on that approach, from +7 to -125 kJ/mol over those molecules in their lowest spins, show none over 4 kJ/mol, though one between two of them wouldn't show, and that functional and basis tend to bind more than ωB97M-V does."}, {"no_barrier": "On the potential the free products can fall together into an intermediate with both the old and the new bonds with no barrier. ωB97X-D3(BJ) single points at 17 places on that approach, from +5 to -123 kJ/mol over those molecules in their lowest spins, show none over 4 kJ/mol, though one between two of them wouldn't show, and that functional and basis tend to bind more than ωB97M-V does."}], "lowest_complexes_found": [{"what": "the products' complex", "enthalpy_over_the_free_reactants_at_298_K_kJ_mol": {"ωB97M-V": -104.8, "PW6B95-D3(BJ)": -111.6, "PBE0-D3(BJ)": -111.6, "r²SCAN-D4": -109.3, "range": "6.8 kJ/mol, 6% of their mean size", "signs": "agree"}, "entropy_at_298_K_J_mol_K": -204.0, "parting": ["Al–C 2.12 Å, order 0.61", "Al–C 3.82 Å, order 0.00"], "forming": ["Al–C 1.96 Å, order 1.07", "Al–C 2.12 Å, order 0.62"], "other_bonds_between_the_two": ["Al–Al 2.78 Å, order 0.12", "Cl–Al 2.29 Å, order 0.61"], "charge_on_the_first_reactants_atoms_e": 0.12}, {"what": "the reactants' complex", "enthalpy_over_the_free_reactants_at_298_K_kJ_mol": {"ωB97M-V": -103.8, "PW6B95-D3(BJ)": -110.9, "PBE0-D3(BJ)": -110.1, "r²SCAN-D4": -108.3, "range": "7.1 kJ/mol, 7% of their mean size", "signs": "agree"}, "entropy_at_298_K_J_mol_K": -206.1, "parting": ["Al–C 1.95 Å, order 1.16", "Al–C 2.14 Å, order 0.57"], "forming": ["Al–C 2.13 Å, order 0.55", "Al–C 3.75 Å, order 0.00"], "other_bonds_between_the_two": ["Cl–Al 2.29 Å, order 0.63"], "charge_on_the_first_reactants_atoms_e": -0.04}, {"what": "an intermediate with both the old and the new bonds", "enthalpy_over_the_free_reactants_at_298_K_kJ_mol": {"ωB97M-V": -89.1, "PW6B95-D3(BJ)": -96.5, "PBE0-D3(BJ)": -98.5, "r²SCAN-D4": -97.9, "range": "9.4 kJ/mol, 10% of their mean size", "signs": "agree"}, "entropy_at_298_K_J_mol_K": -212.7, "parting": ["Al–C 2.09 Å, order 0.61", "Al–C 2.16 Å, order 0.53"], "forming": ["Al–C 2.10 Å, order 0.59", "Al–C 2.14 Å, order 0.61"], "other_bonds_between_the_two": ["Al–Al 2.53 Å, order 0.23"], "charge_on_the_first_reactants_atoms_e": -0.04}]}], "rates": {"no_saddle": "The methods enter only by the reaction's free energy, so their agreement says nothing of the rate's error.", "°C": [100, 200, 300, 400], "log10_rate_constant_cm3_per_molecule_and_s": {"hard spheres": [-9.6, -9.5, -9.5, -9.5]}, "ωB97M-V_log10_chance_per_collision": [-0.1, -0.1, -0.1, -0.1], "ωB97M-V_limited_at_300_°C_by": "the reactants' meeting, so this is only a ceiling, and the need to line up can make the real rate far lower"}, "run_times": ["search over shapes, conformers and spins, with the learned potential OrbMol-v2, 4 runs (10 to 22 atoms): 28 to 98 s each on 4 vCPUs (AMD EPYC).", "ωB97X-D3(BJ) relaxations and vibrations, and single points in four functionals, in PySCF (10 atoms): 141 s on 4 vCPUs (AMD EPYC).", "ωB97X-D3(BJ) relaxations and vibrations, and single points in four functionals, in PySCF, 3 runs (13 to 22 atoms): 177 to 856 s each on 8 vCPUs (AMD EPYC).", "search for a reaction's path, with the learned potential OrbMol-v2 (32 atoms): 1,442 s on 16 vCPUs (AMD EPYC).", "ωB97X-D3(BJ) single points along a path, in PySCF, 2 runs (32 atoms): 386 to 411 s each on 16 vCPUs (AMD EPYC).", "ωB97X-D3(BJ) relaxation of a complex, its vibrations, and single points in four functionals, in PySCF, 3 runs (32 atoms): 3,750 to 5,322 s each on 16 vCPUs (AMD EPYC, Intel Xeon).", "CCSD(T) in a triple-zeta basis, and MP2 in that and a quadruple-zeta one, in PySCF, 2 runs (10 to 13 atoms): 167 to 684 s each on 8 vCPUs (AMD EPYC).", "CCSD(T) in a triple-zeta basis, and MP2 in that and a quadruple-zeta one, in PySCF (22 atoms): 1,993 s on 32 vCPUs (AMD EPYC).", "CCSD(T) in a triple-zeta basis, and MP2 in that and a quadruple-zeta one, in PySCF (19 atoms): 1,734 s on 16 vCPUs (AMD EPYC)."]}